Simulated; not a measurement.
{"formula": "K2CePd3S6", "space_group": "Fmmm", "property": "orbital make-up of the electronic states", "method": {"name": "r²SCAN+rVV10, with Löwdin's projections of the states", "program": "our DFT code", "known_error": "In our tests on 61 crystals, our DFT code and VASP agreed within 0.05 eV on a centre and 1 point on a share nine times in ten, but another choice of orbitals often changes a share by 10 to 60% of itself, and typically moves a centre by 0.1 eV, or by 0.3 for an early metal's d and 0.7 for a metal's p."}, "notes": ["Our DFT code projects the states on free atoms' orbitals, made orthogonal by Löwdin's method, and our own script averages over energy, so counts and shares are approximate.", "A shell's centre is the mean energy of the middle 80% of its filled states, over all its element's atoms, and its marks are the means around their 10% and 90% points. Its count includes its share of the bonds, so a formally empty shell has one too.", "Energies are from the valence-band top, and states are counted down to −12 eV, or −17 for K 3p, Ce 5d and S 3p. A shell may have gaps between its marks, so its centre is a mean and needn't be a level. Weight in a distant band can pull a mark far out, and the centre too.", "The shares of the highest filled and the lowest empty state are means over any states that are degenerate with them. Those within 0.3 eV can differ, since a flatter band nearby can outweigh that state.", "The rest of the states lies in shells that aren't named, such as most elements' outer s, or in no orbital, as between the atoms. Most metals' empty p shells aren't projected on, so their neighbours' counts and shares take in part of that weight.", "The d shell of Ce is wide enough to take in part of the neighbours' states, so its weight in the filled states can be too high.", "These states are calculated without spin–orbit coupling, which would split Ce 4f.", "The remaining notes are on the crystal's structure and ground state.", "r²SCAN leaves the 4f electron of trivalent Ce at the Fermi level, which can make an insulator a metal. A partly filled 4f shell has several states in r²SCAN, and a calculation can end in one that is up to 0.1 eV per atom above the lowest."], "caution": "The crystal's structure or ground state is in some doubt; see the notes after the results.", "values": {"filled_shells": {"K 3p": {"electrons_per_atom": 6.0, "centre_eV": -13.32, "lower_mark_eV": -13.5, "upper_mark_eV": -12.8}, "Ce 5d": {"electrons_per_atom": 2.3, "centre_eV": null, "lower_mark_eV": null, "upper_mark_eV": -0.8}, "Ce 4f": {"electrons_per_atom": 1.0, "centre_eV": -0.85, "lower_mark_eV": -2.7, "upper_mark_eV": -0.1}, "Pd 4d": {"electrons_per_atom": 8.8, "centre_eV": -2.6, "lower_mark_eV": -4.7, "upper_mark_eV": -0.6}, "S 3p": {"electrons_per_atom": 4.6, "centre_eV": -2.45, "lower_mark_eV": -4.7, "upper_mark_eV": -0.5}}, "shares_within_0.3_eV_of_the_valence_band_top_percent": {"S 3p": 51, "Pd 4d": 32, "Ce 4f": 12, "Ce 5d": 2, "the rest": 3}, "shares_within_0.3_eV_of_the_conduction_band_bottom_percent": {"Ce 4f": 89, "S 3p": 5, "Pd 4d": 3, "Ce 5d": 1, "the rest": 1}, "shares_of_the_highest_filled_state_percent": {"S 3p": 56, "Pd 4d": 22, "Ce 4f": 18, "Ce 5d": 2, "the rest": 2}, "shares_of_the_lowest_empty_state_percent": {"Ce 4f": 93, "Ce 5d": 1, "Pd 4d": 1, "the rest": 3}}, "structure": {"cell": {"a": 9.762, "b": 13.811, "c": 16.813}, "sites": [["K", "8f", 0.25, 0.25, 0.25], ["K", "8h", 0, 0.2059, 0], ["Ce", "8i", 0, 0, 0.3298], ["Pd", "8g", 0.3258, 0, 0], ["Pd", "16n", 0.1606, 0, 0.1552], ["S", "16m", 0, 0.1171, 0.1954], ["S", "32p", 0.1924, 0.1171, 0.3999]], "relaxed_in": "r²SCAN+rVV10", "starting_structure": "a guess, made by putting other elements into another crystal's structure, and relaxing or resizing it with learned potentials"}, "ground_state": {"method": "r²SCAN+rVV10", "program": "our DFT code", "energy_above_hull_meV_per_atom": 0, "magnetic_order": "none"}, "notes_on_the_results": {"notes": ["Part of Ce 5d lies far down, among the s bands, which pull its lower mark down to −11.9 eV, and can pull its centre too, which comes out at −3.50 eV, so neither is given as a value.", "The highest energy at which K 3p holds most of the states is −12.92 eV, with no empty range between that and the next filled states.", "The remaining notes are on the crystal's structure and ground state.", "At its size, the gap in r²SCAN+rVV10 is typically 20 to 40% too narrow, by our tests, and can be under half the real one.", "Its Ce comes out tetravalent, with no moment, which is doubtful in a compound without N, O, F or Cl: in our tests Ce was trivalent in all 30 such compounds that had a gap and a measured structure, though most of their formulas ask for that. So the real crystal, if it exists, may have moments on Ce, and then a narrower gap or none, whatever the method's usual error."]}, "run_times": {"this_property": ["Our DFT code, r²SCAN+rVV10 single point with density of states (24 atoms, 4×4×4 k-mesh, 8×8×8 k-mesh for the density of states): 3.0 min on 16 vCPUs (Intel Xeon)."]}}